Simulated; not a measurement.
{"formula": "Zr7S12", "space_group": "P-1", "property": "plasma frequency and Fermi velocity", "method": {"name": "r²SCAN", "program": "The DFT code and BoltzTraP2 26.3.1", "known_error": "In our tests on 28 metals, its plasma frequencies missed the measured ones by 13% in the median and were mostly too high, most of all in the magnets Fe and FeSn, at 1.7 and 2.6 times the measured."}, "notes": ["BoltzTraP2 interpolated the bands from 392 irreducible k-points. The sums over the Fermi surface are at 300 K, without spin–orbit coupling. The plasma frequency is Drude's, unscreened. All electrons are taken to have one mean free path λ, which isn't calculated. Correlations that make electrons heavier are left out."], "structure": {"cell": {"a": 7.314, "b": 9.64, "c": 12.302, "alpha": 80.42, "beta": 89.78, "gamma": 79.12}, "sites": [["Zr", "1a", 0, 0, 0], ["Zr", "1d", 0.5, 0, 0], ["Zr", "2i", 0.0787, 0.6673, 0.4964], ["Zr", "2i", 0.1688, 0.3264, 0.9979], ["Zr", "2i", 0.2527, 1.0034, 0.5008], ["Zr", "2i", 0.3184, 0.7253, 0.7342], ["Zr", "2i", 0.3344, 0.6669, 0.0116], ["Zr", "2i", 0.4185, 0.3392, 0.4985], ["S", "2i", 0.0301, 0.8635, 0.6264], ["S", "2i", 0.0578, 0.7524, 0.1242], ["S", "2i", 0.1109, 0.5846, 0.8796], ["S", "2i", 0.1311, 0.4704, 0.3781], ["S", "2i", 0.2011, 0.1964, 0.6212], ["S", "2i", 0.2287, 0.0841, 0.1206], ["S", "2i", 0.273, 0.9118, 0.8759], ["S", "2i", 0.2995, 0.8029, 0.383], ["S", "2i", 0.3639, 0.5223, 0.6289], ["S", "2i", 0.4027, 0.4107, 0.1259], ["S", "2i", 0.4341, 0.2487, 0.875], ["S", "2i", 0.4621, 0.1372, 0.3726]], "relaxed_in": "r²SCAN", "starting_structure": "a guess, made by putting other elements into another crystal's structure, and relaxing or resizing it with learned potentials"}, "values": {"plasma_frequency_eV": 1.85, "rms_fermi_velocity_1e5_m_per_s": 2.89, "resistivity_times_mean_free_path_1e-16_ohm_m2": 43.7, "lowest_plasma_frequency_eV": 0.69, "highest_plasma_frequency_eV": 2.56, "resistivity_times_mean_free_path_along_best_axis_1e-16_ohm_m2": 24.2, "resistivity_times_mean_free_path_along_worst_axis_1e-16_ohm_m2": 257}, "ground_state": {"method": "r²SCAN", "program": "dft", "energy_above_hull_meV_per_atom": 10, "magnetic_order": "none"}, "notes_on_the_results": {"notes": ["The plasma frequency is 2.56 eV at 23° from the normal to the bc plane, 1.82 at 23° from b and 0.69 at 2° from the normal to the ab plane, with a root mean square of 1.85.", "The resistivity times λ is 24.2 × 10⁻¹⁶ Ω m² at 26° from the normal to the bc plane, 42.6 at 26° from b and 257 at 2° from the normal to the ab plane, with a harmonic mean of 43.7."]}, "run_times": {"this_property": ["r²SCAN single point with band energies, 5 runs (38 atoms, 64 k-points): from 41 s (bands at 53 k-points) to 2.5 min (bands at 392 k-points) on 16 vCPUs (AMD EPYC), summing to 8.7 min.", "BoltzTraP2, band interpolation and Boltzmann transport, 3 runs (38 atoms, 10 bands): from 2 s (53 irreducible k-points) to 2 s (392 irreducible k-points) on 4 vCPUs (AMD EPYC), summing to 6 s.", "Together these used 2.3 vCPU-hours."]}}